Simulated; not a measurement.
{"subject": "Segregation of Mo to the Σ3 (111)[1-10] symmetric tilt boundary of W (bcc)", "series": ["Guests at the Σ3 (111)[1-10] symmetric tilt boundary of W (bcc), in which the guest changes", "Mo at the grain boundaries of W (bcc), in which the boundary changes", "Mo at the Σ3 (111)[1-10] symmetric tilt boundary of bcc metals, in which the host changes"], "method": "Plane-wave PAW r²SCAN, at a cutoff of 450 eV, with no spin–orbit coupling, zero-point energy or entropy. The periodic cell has 120 sites and one guest for every 0.70 nm² of the boundary, 9.0 Å from its images. Its size is fixed, and its second boundary, whose atoms are held, is 14.1 Å away. The learned potential PET-MAD proposed forms at the boundary from 16 starts. r²SCAN relaxed 6 of those forms, mostly the likeliest to be lowest. The perfect crystal, in a cell of 128 sites, was searched likewise. The starts had the guest both on sites and in holes, and an atom that it replaces goes to the perfect crystal. A guest beside a vacancy wasn't tried, and a large one may lie lower there. Relaxations ran to 0.015 eV/Å, looser than the program's default, on 6 k-points with a Gaussian smearing of 0.25 eV. Each energy is a single point on 30 k-points, at a smearing of 0.15 eV, with a search for lower electronic states, extrapolated to no smearing. In those the program solves a few k-points and interpolates to the rest, which isn't its default, and the search's trials take a coarser mesh. The other cells' meshes are about as dense. The other methods are such single points on r²SCAN's lowest structures, scaled to their own volume of W: PBEsol (330 eV, lengths × 0.9952) and RPBE (330 eV, lengths × 1.0091). Neighbours are an element's atoms up to 1.25 times as far as its nearest. A segregation energy is a form's energy less that of the guest's lowest form in the perfect crystal, so a negative one means that the boundary binds it. Whether the guest would dissolve or precipitate isn't tested.", "known_errors": "In our tests on 14 cases in metals, twice the area moved the lowest segregation energy by 0.04 eV on average (6% of the mean size, and at most 0.20 eV), and the change in the work of separation by 0.05 eV on average (5% of the mean size, and at most 0.39 eV). Harder searches on other potentials found a form over 0.05 eV lower, in the bulk or at the boundary, in none of 40 random cases, and on the faces in 1 of 40.", "lab_check": "This sort missed its lab check, of segregation energies in metals. Differences between guests' enthalpies in one metal were off by 0.43 eV, or 139% of their measured size. The median of three of our higher-energy boundaries stood for a polycrystal. Ours is the lowest site's energy at 0 K, while a measurement is made hot, and averages over many sites.", "clean_boundary": {"method": "r²SCAN", "crystal": "bcc", "sigma": 3, "disorientation_deg": 60.0, "energy_J_m2": 2.584, "excess_volume_A": 0.36, "work_of_separation_J_m2": 5.09, "roomiest_hole_radius_A": 2.16, "roomiest_hole_radius_in_the_bulk_A": 1.77, "repeat_in_coincidence_cells": 1, "found_by": "A search of 3,312 trials on interatomic potentials, ranked by the learned PET-MAD, varied the grains' slide, the boundary's number of atoms and its repeat, at the crystal's composition. r²SCAN relaxed the lowest candidates, and this is the lowest of those that ended soundly, or the simplest that ties with it. Another form lies within 3% of its energy."}, "in_the_perfect_crystal": [{"form": "in place of W", "r²SCAN": {"site_without_the_guest": {"neighbours": "14 W at a mean 2.92 Å", "Voronoi_volume_A3": 15.9}, "guest_to_neighbours_A": {"W": [2.74, 2.74, 2.74, 2.74, 2.74, 2.74, 2.74, 2.74, 3.17, 3.17, 3.17, 3.17, 3.17, 3.17]}, "guest_Voronoi_volume_A3": 15.9, "largest_move_of_the_host_A": 0.0, "guest_Bader_charge_e": 0.17}}], "at_the_boundary": [{"form": "in place of W, 2.0 Å from the plane", "such_places_per_nm2": 11.5, "r²SCAN": {"site_without_the_guest": {"neighbours": "13 W at a mean 2.96 Å", "Voronoi_volume_A3": 17.4}, "guest_to_neighbours_A": {"W": [2.69, 2.69, 2.69, 2.74, 2.74, 2.74, 2.75, 3.19, 3.19, 3.19, 3.27, 3.27, 3.27]}, "guest_Voronoi_volume_A3": 17.4, "largest_move_of_the_host_A": 0.01, "guest_Bader_charge_e": 0.17, "segregation_energy_eV": -0.13}}, {"form": "in place of W, on the plane (the roomiest site)", "such_places_per_nm2": 5.75, "r²SCAN": {"site_without_the_guest": {"neighbours": "14 W at a mean 3.05 Å", "Voronoi_volume_A3": 19.1}, "guest_to_neighbours_A": {"W": [2.87, 2.87, 2.87, 2.88, 2.88, 2.88, 2.9, 2.9, 3.27, 3.27, 3.27, 3.27, 3.27, 3.27]}, "guest_Voronoi_volume_A3": 19.1, "largest_move_of_the_host_A": 0.01, "guest_Bader_charge_e": 0.33, "segregation_energy_eV": -0.08}}, {"form": "in place of W, 1.2 Å from the plane (the tightest site)", "such_places_per_nm2": 11.5, "r²SCAN": {"site_without_the_guest": {"neighbours": "11 W at a mean 2.82 Å", "Voronoi_volume_A3": 16.0}, "guest_to_neighbours_A": {"W": [2.47, 2.6, 2.69, 2.69, 2.69, 2.88, 2.89, 2.89, 3.07, 3.07, 3.07]}, "guest_Voronoi_volume_A3": 16.0, "largest_move_of_the_host_A": 0.03, "guest_Bader_charge_e": -0.07, "segregation_energy_eV": -0.06}}, {"form": "in place of W, 2.9 Å from the plane", "such_places_per_nm2": 11.5, "r²SCAN": {"site_without_the_guest": {"neighbours": "14 W at a mean 2.92 Å", "Voronoi_volume_A3": 16.1}, "guest_to_neighbours_A": {"W": [2.74, 2.74, 2.74, 2.75, 2.75, 2.76, 2.76, 2.91, 3.08, 3.08, 3.08, 3.18, 3.18, 3.18]}, "guest_Voronoi_volume_A3": 16.0, "largest_move_of_the_host_A": 0.01, "guest_Bader_charge_e": 0.23, "segregation_energy_eV": 0.01}}, {"form": "interstitial, on the plane", "such_places_per_nm2": 5.75, "r²SCAN": {"nearest_site_of_the_clean_cell_A": 2.0, "guest_to_neighbours_A": {"W": [2.34, 2.34, 2.66, 2.66, 2.66, 2.91, 2.91, 2.91, 2.91, 2.91, 2.91]}, "guest_Voronoi_volume_A3": 14.3, "largest_move_of_the_host_A": 0.34, "guest_Bader_charge_e": -0.09, "segregation_energy_eV": 1.12}}, {"form": "on a site of W, whose atom it has pushed into a hole, 2.0 Å from the plane", "such_places_per_nm2": 11.5, "r²SCAN": {"site_without_the_guest": {"neighbours": "13 W at a mean 2.96 Å", "Voronoi_volume_A3": 17.4}, "guest_off_that_site_A": 0.39, "guest_to_neighbours_A": {"W": [2.32, 2.52, 2.69, 2.69, 2.69, 2.84, 2.84, 2.84]}, "guest_Voronoi_volume_A3": 14.9, "largest_move_of_the_host_but_for_the_pushed_atom_A": 0.31, "guest_Bader_charge_e": 0.01, "segregation_energy_eV": 1.15}}], "lowest_form": {"segregation_energy_eV": {"r²SCAN": -0.13, "PBEsol": -0.11, "RPBE": -0.11}, "agreement": "The methods agree on the sign. In r²SCAN, PBEsol and RPBE the boundary binds the guest. They span 0.02 eV, or 15% of the largest."}, "cohesion": {"method": "The cell is parted at the weakest cut that was found for the clean boundary (others may be as weak) by 13 Å of vacuum, with a dipole correction, and relaxed. The change in the work of separation is the guest's energy on the faces less that in its lowest form at the boundary (Rice and Wang's measure), so a positive one strengthens it and a negative one embrittles it. This is ideal brittle parting, with no plasticity, and it matters only as far as the guest gathers there. r²SCAN relaxed 3 of the potential's forms on the faces.", "lab_check": "This sort passed its lab check, of the sign of a guest's effect on cohesion in metals. Most of those measurements are loose, and the size of the change is unchecked.", "with_the_guest_in_its_lowest_form_on_or_just_under_either_face": {"form": "in place of W, in the outermost plane of a face", "r²SCAN": {"site_without_the_guest": {"neighbours": "7 W at a mean 2.77 Å"}, "guest_to_neighbours_A": {"W": [2.5, 2.69, 2.69, 2.69, 2.98, 2.98, 2.98]}, "largest_move_of_the_host_A": 0.03, "guest_Bader_charge_e": 0.0, "change_in_work_function_eV": -0.03, "segregation_energy_eV": -0.44}, "change_in_work_of_separation_eV_per_guest": {"r²SCAN": -0.31, "PBEsol": -0.27, "RPBE": -0.29}, "at_this_coverage": {"r²SCAN": {"J_m2": -0.07, "percent_of_the_clean_work": -1.4}}, "agreement": "The methods agree on the sign. In r²SCAN, PBEsol and RPBE it lowers the work of separation of the boundary. They span 0.04 eV, or 13% of the largest."}, "with_the_guest_left_where_that_cut_finds_it": {"form": "in place of W, 0.7 Å beneath the outermost plane of a face, though open to the vacuum", "r²SCAN": {"site_without_the_guest": {"neighbours": "10 W at a mean 2.81 Å"}, "guest_to_neighbours_A": {"W": [2.64, 2.68, 2.68, 2.68, 2.68, 2.68, 2.68, 3.13, 3.13, 3.13]}, "largest_move_of_the_host_A": 0.01, "guest_Bader_charge_e": -0.1, "change_in_work_function_eV": -0.01, "segregation_energy_eV": -0.12}, "change_in_work_of_separation_eV_per_guest": {"r²SCAN": 0.02, "PBEsol": 0.01, "RPBE": 0.01}, "at_this_coverage": {"r²SCAN": {"J_m2": 0.0, "percent_of_the_clean_work": 0.1}}, "agreement": "In r²SCAN, PBEsol and RPBE the value is within 0.05 eV of zero."}}, "structure": {"about": "The lowest form at the boundary, relaxed in r²SCAN, in Å, from the guest outwards. The boundary is normal to z.", "cell": [[8.963, 0.0, 0.0], [4.482, 7.762, 0.0], [0.0, 0.0, 28.16]], "atoms": "Mo 0.00 0.00 0.00; W -2.24 -1.29 0.74; W 2.24 -1.29 0.74; W 0.00 2.58 0.74; W 0.00 -2.59 -0.91; W -2.24 1.30 -0.91; W 2.24 1.30 -0.91; W 0.00 0.00 -2.75; W 2.24 -1.29 -1.87; W -2.24 -1.29 -1.87; W 0.00 2.59 -1.87; W 2.24 1.30 1.99; W 0.00 -2.59 1.99; W -2.25 1.30 1.99; W -0.01 0.00 3.98; W 2.24 -1.29 3.23; W -0.01 2.59 3.23; W -2.25 -1.29 3.23; W -2.24 -3.88 0.00; W -4.48 0.00 -0.01; W 0.00 -2.58 -3.66; W 2.24 1.30 -3.66; W -2.24 1.30 -3.66; W 4.48 2.59 0.75; W -4.48 -2.59 -0.91; W 2.24 -3.88 -2.76; W -2.24 -3.88 -2.76; W 4.48 0.00 -2.76; W 2.24 -1.29 -4.60; W -2.24 -1.29 -4.60; W 0.00 2.59 -4.60; W 0.00 0.00 -5.50; W 4.48 2.59 -1.87; W 2.23 1.29 4.89; W -0.01 -2.58 4.89; W -2.25 1.29 4.89; W -4.48 -2.59 1.99; W 4.48 0.00 3.99; W 2.24 -3.88 3.99; W -2.25 -3.88 3.99; W 4.48 2.59 3.24; W -4.48 -2.58 -3.66; W 2.23 -1.29 5.85; W -0.01 2.59 5.85; W -2.24 -1.29 5.85; W 0.00 0.00 6.74; W 4.48 2.59 -4.60; W 0.00 -2.58 -6.43; W 2.24 1.30 -6.43; W -2.24 1.30 -6.43; W 2.24 -3.88 -5.50; W -2.24 -3.88 -5.50; W 4.48 0.00 -5.50; W -4.49 -2.59 4.89; W -6.72 -3.88 0.00; W 2.24 -1.29 -7.34; W -2.24 -1.29 -7.34; W 0.00 2.59 -7.34; W 4.48 2.59 5.85; W 0.00 -2.58 7.65; W 2.24 1.30 7.65; W -2.24 1.30 7.65; W 2.24 -3.88 6.74; W 4.48 0.00 6.74; W -2.25 -3.88 6.74; W 0.00 0.01 -8.23; W -4.48 -2.58 -6.43; W 2.24 -1.29 8.58; W -2.25 -1.29 8.58; W 0.00 2.59 8.58; W 4.48 2.59 -7.34; W -4.49 -2.58 7.65; W 2.24 -3.88 -8.23; W -2.24 -3.88 -8.23; W 4.48 0.01 -8.23; W 0.00 0.00 9.48; W 0.00 -2.58 -9.19; W 2.24 1.30 -9.19; W -2.24 1.30 -9.19; W 4.48 2.59 8.58; W 2.24 -1.29 -10.09; W -2.24 -1.29 -10.09; W 0.00 2.60 -10.09; W 2.24 -3.88 9.48; W 4.48 0.00 9.48; W -2.25 -3.88 9.48; W -4.48 -2.58 -9.19; W 0.00 -2.58 10.41; W 2.24 1.30 10.41; W -2.24 1.30 10.41; W 0.00 0.01 -10.85; W 4.48 2.60 -10.09; W 2.24 -1.29 11.32; W -2.24 -1.29 11.32; W 0.00 2.59 11.32; W -4.49 -2.58 10.41; W 2.24 -3.87 -10.85; W -2.24 -3.87 -10.85; W 4.48 0.01 -10.85; W 0.00 0.01 12.21; W 0.00 -2.58 -12.09; W 2.24 1.30 -12.09; W -2.24 1.30 -12.09; W 4.48 2.59 11.32; W 2.24 -3.88 12.21; W -2.24 -3.88 12.21; W 4.48 0.01 12.21; W -4.48 -2.58 -12.09; W 0.00 0.01 -13.33; W 0.00 -2.58 13.17; W 2.24 1.30 13.17; W -2.24 1.30 13.17; W 2.24 -3.87 -13.33; W -2.24 -3.87 -13.33; W 4.48 0.01 -13.33; W -4.48 -2.58 13.17; W 2.24 -1.29 14.07; W -2.24 -1.29 14.07; W 0.00 2.60 14.07; W 4.48 2.60 14.07"}, "run_times": ["relaxations with the learned potential PET-MAD, which propose the guest's sites, 3 runs (120 to 128 atoms): 54 to 83 s each on 16 vCPUs (AMD EPYC, Intel Xeon).", "r²SCAN relaxation, 15 runs (120 to 129 atoms): 264 to 1,366 s each on 8 vCPUs (AMD EPYC, AMD EPYC 9755, Intel Xeon).", "r²SCAN single point, with a search for lower electronic states, in the DFT code, 9 runs (120 to 128 atoms): 570 to 1,295 s each on 16 vCPUs (AMD EPYC, AMD EPYC 9755, Intel Xeon).", "PBEsol stresses of the perfect crystal, for its lattice, in the DFT code (1 atoms): 4 s on 16 vCPUs (AMD EPYC).", "PBEsol single point, with a search for lower electronic states, in the DFT code, 7 runs (120 to 128 atoms): 14 to 51 s each on one H100.", "RPBE stresses of the perfect crystal, for its lattice, in the DFT code (1 atoms): 5 s on 16 vCPUs (AMD EPYC).", "RPBE single point, with a search for lower electronic states, in the DFT code, 7 runs (120 to 128 atoms): 13 to 36 s each on one H100.", "r²SCAN relaxation, in which at least one calculation stopped for want of memory, 2 runs: 550 to 571 s each on 8 vCPUs (Intel Xeon).", "r²SCAN relaxation, 2 runs (120 to 121 atoms): 21 to 22 s each on one H100.", "r²SCAN single point, with a search for lower electronic states, in the DFT code, 3 runs (120 atoms): 66 to 80 s each on one H100."]}